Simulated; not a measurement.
{"formula": "FrSiH3", "space_group": "Pnma", "property": "orbital make-up of the electronic states", "method": {"name": "r²SCAN, with Löwdin's projections of the states", "program": "our DFT code", "known_error": "In our tests on 61 crystals, our DFT code and VASP agreed within 0.05 eV on a centre and 1 point on a share nine times in ten, but another choice of orbitals often changes a share by 10 to 60% of itself, and typically moves a centre by 0.1 eV, or by 0.3 for an early metal's d and 0.7 for a metal's p."}, "notes": ["Our DFT code projects the states on free atoms' orbitals, made orthogonal by Löwdin's method, and our own script averages over energy, so counts and shares are approximate.", "A shell's centre is the mean energy of the middle 80% of its filled states, over all its element's atoms, and its marks are the means around their 10% and 90% points. Its count includes its share of the bonds, so a formally empty shell has one too.", "Energies are from the valence-band top, and states are counted down to −12 eV, or −17 for Si 3p. A shell may have gaps between its marks, so its centre is a mean and needn't be a level. Weight in a distant band can pull a mark far out, and the centre too.", "The shares of the highest filled and the lowest empty state are means over any states that are degenerate with them. Those within 0.3 eV can differ, since a flatter band nearby can outweigh that state.", "The rest of the states lies in shells that aren't named, such as most elements' outer s, or in no orbital, as between the atoms. Most metals' empty p shells aren't projected on, so their neighbours' counts and shares take in part of that weight.", "The values leave out spin–orbit coupling.", "The remaining notes are on the crystal's structure and ground state.", "Nearly all the compounds of Fr from which the hull is built are copies of like elements' compounds, so a missing competing phase is likelier than usual.", "The gap in r²SCAN is typically 20 to 30% too narrow, by our tests."], "values": {"filled_shells": {"Si 3p": {"electrons_per_atom": 2.9, "centre_eV": -2.41, "lower_mark_eV": -4.8, "upper_mark_eV": -0.5}, "H 1s": {"electrons_per_atom": 1.2, "centre_eV": -4.72, "lower_mark_eV": -8.9, "upper_mark_eV": -2.9}}, "shares_within_0.3_eV_of_the_valence_band_top_percent": {"Si 3p": 63, "H 1s": 7, "the rest": 30}, "shares_within_0.3_eV_of_the_conduction_band_bottom_percent": {"Si 3p": 40, "H 1s": 22, "the rest": 38}, "shares_of_the_highest_filled_state_percent": {"Si 3p": 65, "H 1s": 6, "the rest": 29}, "shares_of_the_lowest_empty_state_percent": {"Si 3p": 44, "H 1s": 26, "the rest": 31}}, "structure": {"cell": {"a": 9.749, "b": 6.081, "c": 7.534}, "sites": [["Fr", "4c", 0.1972, 0.25, 0.1621], ["Si", "4c", 0.04, 0.25, 0.6608], ["H", "4c", 0.3842, 0.25, 0.8096], ["H", "8d", 0.0653, 0.0663, 0.7977]], "relaxed_in": "r²SCAN", "starting_structure": "a guess, made by putting other elements into another crystal's structure, with its cell estimated from like compounds, by learned potentials and a fit to DFT's volumes"}, "ground_state": {"method": "r²SCAN", "program": "our DFT code", "energy_above_hull_meV_per_atom": 19, "magnetic_order": "none"}, "run_times": {"this_property": ["Our DFT code, r²SCAN single point with density of states (20 atoms, 48 k-points, 432-point k-mesh for the density of states): 44 s on 16 vCPUs (Intel Xeon)."]}}